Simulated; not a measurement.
{"formula": "Ba5Sn2As6", "space_group": "Pbam", "property": "Bader charges", "method": {"name": "r²SCAN+rVV10, with Bader's analysis of the density", "program": "our DFT code", "known_error": "In our tests on over 100 crystals, our DFT code's and VASP's mean charges of an element differed by 0.01 e in the median, and by about 0.3 e at most, in perchlorates, where our DFT code's match a calculation with all the electrons."}, "notes": ["Sites are numbered by element in the order of the structure's list, and are given only where an element's atoms differ by 0.05 e or more.", "A Bader charge is not an oxidation state: in a salt it's usually smaller, and in an alloy it also counts how the atoms share the space.", "Our own script averages the atoms' charges, and gives any maximum of the density on a bond between two like atoms of a non-metal or metalloid to those atoms.", "The values leave out spin–orbit coupling."], "caution": "The crystal's structure or ground state is in some doubt; see the notes after the results.", "structure": {"cell": {"a": 13.071, "b": 14.835, "c": 4.365}, "sites": [["Ba", "2a", 0, 0, 0], ["Ba", "4g", 0.1202, 0.2398, 0], ["Ba", "4g", 0.1261, 0.5694, 0], ["Sn", "4h", 0.2178, 0.8986, 0.5], ["As", "4g", 0.1392, 0.8102, 0], ["As", "4h", 0.0821, 0.3978, 0.5], ["As", "4h", 0.1744, 0.0722, 0.5]], "relaxed_in": "r²SCAN+rVV10", "starting_structure": "a guess, made by putting other elements into another crystal's structure, and relaxing or resizing it with learned potentials"}, "values": {"mean_charges_e": {"Ba": 1.33, "Sn": 0.59, "As": -1.3}, "charges_of_unlike_sites_e": {"As1": -1.1, "As2": -1.38, "As3": -1.43}, "mean_basin_volumes_Å3": {"Ba": 28.4, "Sn": 25.5, "As": 38.3}}, "ground_state": {"method": "r²SCAN+rVV10", "program": "our DFT code", "energy_above_hull_meV_per_atom": 0, "magnetic_order": "none"}, "notes_on_the_results": {"notes": ["The remaining notes are on the crystal's structure and ground state.", "The ground state's band edges weren't searched for again with spin–orbit coupling, so its gap with that may be too wide.", "In r²SCAN+rVV10, a gap as narrow as this crystal's is often half the real one, or less."]}, "run_times": {"this_property": ["Our DFT code, r²SCAN+rVV10 single point with Bader charges (26 atoms, 60 k-points): 51 s on 16 vCPUs (Intel Xeon)."]}}